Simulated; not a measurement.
{"formula": "Ca2Pd3Au9", "space_group": "C222", "property": "plasma frequency and Fermi velocity", "method": {"name": "r²SCAN", "program": "The DFT code and BoltzTraP2 26.3.1", "known_error": "In our tests on 28 metals, its plasma frequencies missed the measured ones by 13% in the median and were mostly too high, most of all in the magnets Fe and FeSn, at 1.7 and 2.6 times the measured."}, "notes": ["BoltzTraP2 interpolated the bands from 372 irreducible k-points. The sums over the Fermi surface are at 300 K, without spin–orbit coupling. The plasma frequency is Drude's, unscreened. All electrons are taken to have one mean free path λ, which isn't calculated. Correlations that make electrons heavier are left out."], "values": {"plasma_frequency_eV": 3.96, "rms_fermi_velocity_1e5_m_per_s": 7.43, "resistivity_times_mean_free_path_1e-16_ohm_m2": 24.2, "lowest_plasma_frequency_eV": 3.26, "highest_plasma_frequency_eV": 4.34, "resistivity_times_mean_free_path_along_best_axis_1e-16_ohm_m2": 20.0, "resistivity_times_mean_free_path_along_worst_axis_1e-16_ohm_m2": 34.4}, "structure": {"cell": {"a": 5.415, "b": 9.856, "c": 9.849}, "sites": [["Ca", "4k", 0.25, 0.25, 0.7484], ["Pd", "2a", 0, 0, 0], ["Pd", "2b", 0, 0.5, 0], ["Pd", "2c", 0.5, 0, 0.5], ["Au", "2d", 0, 0, 0.5], ["Au", "4k", 0.25, 0.25, 0.047], ["Au", "4k", 0.25, 0.25, 0.4458], ["Au", "8l", 0.2476, 0.4496, 0.2464]], "relaxed_in": "r²SCAN", "starting_structure": "a guess, made by putting other elements into another crystal's structure, and relaxing or resizing it with learned potentials"}, "ground_state": {"method": "r²SCAN", "program": "dft", "energy_above_hull_meV_per_atom": 0, "magnetic_order": "none"}, "notes_on_the_results": {"notes": ["The plasma frequency is 4.34 eV along b, 4.19 along c and 3.26 along a, with a root mean square of 3.96. On their own k-mesh, these sums have 0.20 states per eV and atom at the Fermi level.", "The resistivity times λ is 20.0 × 10⁻¹⁶ Ω m² along b, 22.3 along c and 34.4 along a, with a harmonic mean of 24.2."]}, "run_times": {"this_property": ["r²SCAN single point with band energies, 5 runs (14 atoms, 180 k-points): from 20 s (bands at 65 k-points) to 83 s (bands at 320 k-points) on 16 vCPUs, summing to 4.5 min.", "BoltzTraP2, band interpolation and Boltzmann transport, 3 runs (14 atoms, 7 bands): from 6 s (65 irreducible k-points) to 9 s (372 irreducible k-points) on 4 vCPUs (AMD EPYC), summing to 21 s.", "Together these used 74 vCPU-minutes."]}}